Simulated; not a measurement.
{"formula": "Ca2InVO6", "space_group": "P2_1/c", "property": "effective masses", "method": {"name": "r²SCAN without spin–orbit coupling or phonons, as the bare bands' conductivity masses, averaged over each edge's carriers at 300 K", "program": "The DFT code and BoltzTraP2 26.3.1"}, "notes": ["A carrier's mass is the harmonic mean over directions.", "The distance to the next band is the least at one k-point, among the states within 0.1 eV of the edge.", "Coordinates of k are in the reciprocal axes of the conventional cell.", "The remaining notes are on the crystal's structure and ground state.", "In our tests on thirteen oxides of pentavalent V, the gap in r²SCAN was from 13% narrower than the measured one to 30% wider, and more often wider."], "caution": "Some of these results are doubtful; see the notes after them.", "values": {"electron_mass_mₑ": 3.2, "electron_masses_by_direction_mₑ": {"along b": 2.3, "at 6° from c": 2.8, "at 6° from the normal to the bc plane": 7.3}, "electron_density_of_states_mass_mₑ": 3.1, "effective_density_of_conduction_states_at_300_K_per_cm3": 1.4e+20, "conduction_bottom_at": "Γ", "distance_to_the_next_conduction_band_eV": 0.04, "hole_mass_mₑ": 4.7, "hole_masses_by_direction_mₑ": {"along b": 4.4, "at 21° from the normal to the ab plane": 4.4, "at 14° from [10−1]": 5.6}, "hole_density_of_states_mass_mₑ": 13, "effective_density_of_valence_states_at_300_K_per_cm3": 1.2e+21, "valence_top_at": "zone-boundary point k = (0.5, 0, −1)", "distance_to_the_next_valence_band_eV": 0.0}, "structure": {"cell": {"a": 5.404, "b": 5.593, "c": 9.45, "beta": 125.08}, "sites": [["Ca", "4e", 0.2346, 0.0553, 0.7485], ["In", "2a", 0, 0, 0], ["V", "2d", 0.5, 0, 0.5], ["O", "4e", 0.172, 0.1861, 0.4534], ["O", "4e", 0.2641, 0.7207, 0.446], ["O", "4e", 0.3634, 0.0323, 0.2677]], "relaxed_in": "r²SCAN", "starting_structure": "a guess, made by putting other elements into a known structure and scaling its cell"}, "ground_state": {"method": "r²SCAN", "program": "dft", "energy_above_hull_meV_per_atom": 89, "magnetic_order": "none"}, "notes_on_the_results": {"on_the_method": {"known_error": "We have no test on bands as narrow as its electrons' and holes', whose masses depend strongly on the functional, and whose real carriers often hop as small polarons."}}, "run_times": {"this_property": ["r²SCAN single point with band energies, 5 runs (20 atoms, 36 k-points): from 12 s (bands at 74 k-points) to 26 s (bands at 320 k-points) on 16 vCPUs (AMD EPYC), summing to 87 s.", "r²SCAN single point with band energies (20 atoms, 36 k-points, bands at 27 k-points): 15 s on 4 vCPUs (AMD EPYC).", "BoltzTraP2, band interpolation and Boltzmann transport (20 atoms, 15 bands, 620 irreducible k-points): 40 s on 4 vCPUs (AMD EPYC).", "Together these used 27 vCPU-minutes."]}}